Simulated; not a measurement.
{"title": "Diffusion of In through CsCl-type RuSi, as an interstitial", "series": ["Guests in CsCl-type RuSi, between the sites", "In in silicides, between the sites"], "method": "Plane-wave PAW DFT in our DFT code, in a neutral periodic cell of the ideal crystal, of fixed size, at 0 K, with no zero-point energy or spin–orbit coupling. The learned potentials PET-MAD-S 1.6 and PET-OMat-S 1.0 proposed starting structures, and give none of the values. r²SCAN relaxed them with quicker settings: a 2×2×2 k-mesh, a smearing of 0.2 eV, coarser grids, larger cores for a host's late metals, and plane waves that fade out around 390 eV. r²SCAN's energies are single points at those structures, on a 6×6×6 mesh (interpolated from a coarser one) with that cutoff at 450 eV and a search for lower electronic and magnetic states, and are extrapolated from a smearing of 0.1 eV to none. PBEsol, RPBE and optB86b-vdW gave single points on the coarse mesh, with spin only where r²SCAN has moments and with those structures stretched to each one's own lattice, and take r²SCAN's correction for the mesh.", "search": "As the barrier was high, each potential led a search of its own. In the one that is kept, the potential found 13 forms and tried 102 paths between them. Over both, r²SCAN made 100 relaxations, screened the saddles that could matter by single points, and made 74 climbing-image elastic bands, from bent starts. No saddle's vibrations were calculated. The search lets the guest push out a host atom that stays near, but adds no other defect to the ideal crystal. This is diffusion through the perfect lattice, while in a real film grain boundaries are often much faster.", "definitions": "The migration barrier is the highest saddle of the lowest path found on which the guest can travel without end, over the defect's lowest form. The highest saddle over the guest's own element is the solution energy plus the barrier. The guest comes from body-centred tetragonal In. A relaxation volume is by how much the defect would swell a free crystal, and directions are on the conventional cell's three axes.", "known_errors": "Interstitials' barriers in compounds haven't been checked against measurements. In tests, a final mesh 1.6 times as dense moved 9 barriers by 0.01 eV on average (0.4% of their size, and 0.03 eV at most), and 21 vacancies' formation energies by 0.03 eV on average (1.4% of their size, and 0.13 eV at most). Cells of twice the size moved 14 barriers by 0.09 eV on average (3.0% of their size, and 0.39 eV at most), and 12 vacancies' formation energies by 0.07 eV on average (2.3% of their size, and 0.29 eV at most). VASP in our DFT code's place moved 7 barriers by 0.01 eV on average (0.3% of their size, and 0.02 eV at most), and 4 vacancies' formation energies by 0.01 eV on average (0.3% of their size, and 0.02 eV at most). The search can miss a lower path or form. Of 53 routes that a test searched again, twice as hard and with other potentials, 4 ended with a saddle or a resting form over 0.1 eV lower, and 2 with one that much higher, by up to 23% of the barrier. ", "host": {"name": "CsCl-type RuSi", "structure": "CsCl type", "space_group": "Pm-3m (221)", "r²SCAN lattice constants, Å": [2.914, 2.914, 2.914], "r²SCAN bulk modulus, GPa": 279, "supercell": "108 sites, at least 12.36 Å from their images", "formation energy, eV per atom": {"r²SCAN": -0.65, "PBEsol": -0.71, "RPBE": -0.6, "optB86b-vdW": -0.59}, "r²SCAN mean Bader charges, e": {"Ru": -0.78, "Si": 0.78}, "r²SCAN chemical potentials, in eV from the pure elements'": {"Si-rich": {"Ru": -1.3, "Si": 0.0}}}, "values": {"migration barrier, eV": {"r²SCAN": 3.46, "PBEsol": 3.13, "RPBE": 3.09, "optB86b-vdW": 3.05}, "solution energy, eV": {"r²SCAN": 8.09, "PBEsol": 8.09, "RPBE": 7.62, "optB86b-vdW": 7.59}, "highest saddle over the guest's own element, eV": {"r²SCAN": 11.55, "PBEsol": 11.23, "RPBE": 10.72, "optB86b-vdW": 10.64}, "directions": "That barrier is for travel in all three dimensions.", "agreement": "r²SCAN, PBEsol, RPBE and optB86b-vdW put the migration barrier from 3.05 to 3.46 eV, a spread of 12% of r²SCAN's value."}, "rates": {"about": "Each is log₁₀ of a rate in s⁻¹, as ν exp(−E/kT) with that functional's energy. ν is 3.4 THz, the frequency in a sine-shaped well of the limiting hop's r²SCAN height, length and mass. That leaves out the entropy and the number of equivalent hops, which can add two or more decades, and an error of 0.1 eV is 0.75 decades at 400 °C.", "one interstitial's passages over the highest saddle": {"100 °C": {"r²SCAN": -34.2, "PBEsol": -29.8, "RPBE": -29.3, "optB86b-vdW": -28.6}, "400 °C": {"r²SCAN": -13.4, "PBEsol": -10.9, "RPBE": -10.6, "optB86b-vdW": -10.3}, "800 °C": {"r²SCAN": -3.7, "PBEsol": -2.2, "RPBE": -2.0, "optB86b-vdW": -1.8}}}, "the lowest form, in r²SCAN": {"form": "The guest is on a site of Si, 0.12 Å from its centre. An atom of Si (2.7 Å from the guest) lies off the sites, 2.12 Å from an atom of Si.", "guest's nearest atoms' distances, Å": {"Ru": [2.65, 2.65, 2.66, 2.66, 2.68, 2.68, 2.7, 2.7], "Si": [2.75, 2.8, 2.99, 3.0, 3.0, 3.01, 3.01]}, "guest's moment, μB": 0.0, "relaxation volume, Å³": 31.9, "atoms around the guest (x y z from it, Å)": "Ru -1.41 1.61 1.57; Ru -1.41 1.61 -1.57; Ru 1.63 -1.45 -1.53; Ru 1.63 -1.45 1.53; Ru 1.58 1.56 1.50; Ru 1.58 1.56 -1.50; Ru -1.27 -1.43 -1.91; Ru -1.27 -1.43 1.91; Si -2.37 -1.40 0.00; Si 0.03 -2.80 0.00; Si 2.99 0.04 0.00; Si 0.10 3.00 0.00; Si -2.93 0.66 0.00; Si 0.14 0.11 -3.01; Si 0.14 0.11 3.01"}, "the highest saddle, in r²SCAN": {"on a hop in which": "the guest moves 2.87 Å, an atom of Si moves 2.74 Å, an atom of Si moves 2.41 Å and an atom of Si moves 1.56 Å", "guest's nearest atoms' distances, Å": {"Si": [2.31, 2.31], "Ru": [2.4, 2.4, 2.46, 2.46]}, "guest's Bader charge, e": 0.15, "guest's Bader volume, Å³": 13.7, "guest's moment, μB": 0.0, "relaxation volume, Å³": 37.3, "atoms around the guest (x y z from it, Å)": "Si 2.30 0.00 0.19; Si -2.30 0.00 0.19; Ru 0.00 -1.87 -1.51; Ru 0.00 1.87 -1.51; Ru 0.00 -1.66 1.81; Ru 0.00 1.66 1.81; Si -1.34 0.00 -2.68; Si 1.34 0.00 -2.68; Si 1.43 -2.99 0.17; Si -1.43 -2.99 0.17; Si 1.43 2.99 0.17; Si -1.43 2.99 0.17; Si 1.42 0.00 3.10; Si -1.43 0.00 3.10"}, "path": {"about": "Energies here are r²SCAN's with the quicker settings, over form A, which is the lowest with the final ones. These hops can be repeated without end, and each round advances the guest by 2.06 Å along [1 -1 0] on average.", "forms": {"A": {"energy, eV": 0.0, "form": "The guest is on a site of Si, 0.12 Å from its centre. An atom of Si (2.7 Å from the guest) lies off the sites, 2.12 Å from an atom of Si."}, "B": {"energy, eV": 0.76, "form": "The guest is on a site of Si, 0.09 Å from its centre. An atom of Si (4.5 Å from the guest) lies off the sites, 2.12 Å from an atom of Si."}}, "hops": [{"from": "A", "to": "B", "in which": "an atom of Si moves 1.38 Å and an atom of Si moves 1.23 Å", "top, eV": 0.96}, {"from": "B", "to": "A", "in which": "the guest moves 2.87 Å, an atom of Si moves 2.74 Å, an atom of Si moves 2.41 Å and an atom of Si moves 1.56 Å", "top, eV": 3.42}, {"from": "A", "to": "A", "in which": "an atom of Si moves 1.41 Å", "top, eV": 0.34}]}, "run_times": ["r²SCAN relaxation of the perfect supercell, in our DFT code (108 atoms): 90 s on 16 vCPUs (Intel Xeon).", "r²SCAN single points at the full cutoff, on the fine mesh with a search for lower electronic states, and on the coarse mesh, in our DFT code, 4 runs (108 to 109 atoms): 42 to 50 s each on one H100.", "single points in PBEsol, RPBE, optB86b-vdW, in our DFT code, 2 runs (108 to 109 atoms): 11 to 18 s each on one H100.", "relaxations of a reference crystal or molecule in each functional, in our DFT code, 8 runs (2 to 8 atoms): 6 to 18 s each on 8 vCPUs (AMD EPYC).", "a search for forms and paths with the learned potential PET-OMat-S 1.0, which only proposes structures, 2 runs (109 atoms): 5,320 to 6,466 s each on 8 vCPUs (AMD EPYC).", "a stretch of the search for the lowest path, which is many r²SCAN relaxations and elastic bands, in our DFT code, 2 runs (109 atoms): 858 to 1,412 s each on one H100.", "a search for forms and paths with the learned potential PET-MAD-S 1.6, which only proposes structures (109 atoms): 7,882 s on 8 vCPUs (Intel Xeon)."]}